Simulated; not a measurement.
{"reaction": "WBr2I3 + HI → WBrI4 + HBr", "what": "Protolysis in the gas: the I of HI takes the place of Br on W, and that leaves with its H.", "about": "One reaction of two uncharged molecules in the gas. The first is a precursor for atomic layer or chemical vapour deposition, a fragment of one or the product of its earlier exchanges, and the other a co-reactant, etchant, by-product or radical that it may meet. Such reactions run where doses overlap, and are only analogues of those on a surface. The reaction was listed by rule, so the same pair may react faster in another way, and its molecules may never have been made. Each is taken as a monomer, though some, such as BH3 and many of Al's, dimerise. Formulas show which atoms are joined, and no multiple bonds.", "method": {"program": "PySCF 2.15.1, in Gaussian basis sets with density fitting. Elements beyond Kr have scalar-relativistic core potentials, and lighter ones no relativity.", "search": "The learned potential OrbMol-v2 searched each molecule's shapes, conformers and spins. It sought the path from random guesses with the bonds half made, and by drawing the free molecules together, and followed each saddle down on both sides. Isomers of one complex are taken to interconvert freely.", "structures": "The lowest few forms of each molecule and the lowest path's saddles were relaxed in ωB97X-D3(BJ), in def2-TZVP with def2-SVP on C and H. So were that path's intermediates, and the reactants' complex and the deepest one where the potential binds them by over 34 kJ/mol, in one whole spin. That functional also gave the harmonic vibrations (by finite differences), the dipoles, the Mayer bond orders and the Hirshfeld charges, whose free atoms are spherical, spin-restricted Hartree–Fock ones.", "energies": "Single points on those structures in def2-TZVPD, with no counterpoise correction. ωB97M-V is the main method, and each molecule has the spin that is lowest in it. Open shells are unrestricted, and so is a singlet saddle, pair's complex or molecule with a partly filled d shell, where ωB97X-D3(BJ) finds that lower. Those states were tested for stability only in that functional, from which the others start. The d⁰ molecules of Cr, Ru and Os were tested too, unless a doubt says otherwise, but are taken as open shells only where all four functionals prefer that by 8 kJ/mol or more, since exact exchange favours it. Other singlet molecules are restricted and untested. r²SCAN has no exact exchange, and usually puts barriers too low. Spin–orbit coupling is left out, but for the levels of free O, OH and halogen atoms, which are from separate first-order PBE0 runs in our DFT code.", "CCSD(T)": "On restricted Hartree–Fock orbitals with a frozen core, in def2-TZVPP, plus MP2's change on going to def2-QZVPP. It isn't extrapolated to a complete basis. Transition metals' outer s and p shells, and the d shells of Ga to Br and In to I, are correlated in these valence bases with no counterpoise correction, which overbinds their saddles and complexes (by up to 26 kJ/mol, or 39%, in a few tests in MP2).", "thermal_terms": "Ideal gases at 1 bar, of rigid rotors with unscaled harmonic vibrations, each in one conformer. The entropy of modes under about 100 cm⁻¹ is damped by Grimme's formula. All the methods share these terms.", "rates": "Transition-state theory from the free reactants over each saddle, with Eckart's tunnelling. That is in series with their meeting, as hard spheres 5 Å across, and with the products' parting, by detailed balance with such a meeting (or for a single product, with its falling apart at kT/h). They're forward rates, in the limit of high pressure, with any complex in a steady state. An error of 10 kJ/mol changes one eightfold at 300 °C. The shared entropies' error can be tenfold too, and isn't in the spread."}, "known_errors": ["Against measurements on small molecules, ωB97M-V missed three of our five marks. Its reaction enthalpies are off by 7 kJ/mol on average (8%) in 27 cases with no transition metal, which passed, and by 20 (24%) in 14 with one, which missed. Its 16 rates of abstraction are off threefold on average, which passed. Its 12 other rates are off twentyfold, and their changes between like cases by 106%, which missed. The worst are its only two of transition metals: Ti(NMe2)4 with NH3 is ten million times too slow, for no known reason, and Fe(CO)4 with H2, which changes spin, 20,000 times too fast. Its 20 activation energies are off by 7 kJ/mol (42%), which missed. In that order CCSD(T), which lacks that Ti case, is off by 6%, 16%, elevenfold, eightfold and 21%. Four more cases have no calculated rate. Nearly all the rates are of silanes and germanes, and none is of Mo, W, Ru, Rh or Ir, nor of an exchange between centres, a silylation, an addition to an oxo or a transfer of O.", "In 47 random cases with a rate, most of them small, a separate search from other random starts gave one over ten times higher in 1 (2%), by 300,000 times, and over ten times lower in 2.", "DFT refines only the potential's lowest saddle for a stage, unless that fails. "], "molecules": {"WBr2I3": {"spin": "doublet", "reacting_bonds": ["W–Br 2.44 Å, order 1.10"], "charges_e": ["W +0.29"], "dipole_D": 1.15, "symmetry_number": 1}, "HI": {"spin": "singlet", "reacting_bonds": ["H–I 1.61 Å, order 0.99"], "dipole_D": 0.51, "symmetry_number": 1}, "WBrI4": {"spin": "doublet", "reacting_bonds": ["W–I 2.60 Å, order 1.19"], "charges_e": ["W +0.26"], "dipole_D": 1.51, "symmetry_number": 4}, "HBr": {"spin": "singlet", "reacting_bonds": ["H–Br 1.42 Å, order 0.99"], "dipole_D": 0.95, "symmetry_number": 1}}, "reaction_enthalpy_at_298_K_kJ_mol": {"ωB97M-V": 7.5, "PW6B95-D3(BJ)": 3.2, "PBE0-D3(BJ)": 3.4, "r²SCAN-D4": 9.4, "CCSD(T)": 0.8, "range": "8.6 kJ/mol, of values near zero", "signs": "too near zero to tell"}, "of_which_zero_point_kJ_mol": 1.4, "reaction_entropy_at_298_K_J_mol_K": -9.9, "ωB97M-V_reaction_free_energy_at_1_bar_kJ_mol": {"100 °C": 11.3, "200 °C": 12.5, "300 °C": 13.7, "400 °C": 14.9}, "paths": [{"whole_spin": "doublet", "tries": 192, "path": "The lowest found. A lower one may exist.", "stages": [{"saddle_between": "the reactants' complex and the products' complex, by descents in DFT", "imaginary_mode_cm-1": "557i", "enthalpy_over_the_free_reactants_at_298_K_kJ_mol": {"ωB97M-V": 29.6, "PW6B95-D3(BJ)": 8.6, "PBE0-D3(BJ)": 4.8, "r²SCAN-D4": 10.2, "range": "24.8 kJ/mol, 186% of their mean size", "signs": "agree"}, "of_which_zero_point_kJ_mol": -3.3, "entropy_at_298_K_J_mol_K": -156.1, "parting": ["W–Br 2.66 Å, order 0.65", "H–I 1.83 Å, order 0.55"], "forming": ["W–I 2.86 Å, order 0.64", "H–Br 1.78 Å, order 0.37"], "charge_on_the_first_reactants_atoms_e": -0.04, "spin_on_them": 0.98, "structure_Å": "W 0.00 0.00 0.00; Br -1.69 -0.55 1.63; Br -0.03 -2.62 -0.46; I 1.36 0.09 -2.21; I 2.02 -0.18 1.58; I -0.28 2.55 0.21; I -2.20 -0.30 -1.80; H -1.35 -1.87 -1.38"}]}], "rates": {"°C": [100, 200, 300, 400], "log10_rate_constant_cm3_per_molecule_and_s": {"ωB97M-V": [-18.7, -17.7, -17.0, -16.5], "PW6B95-D3(BJ)": [-15.7, -15.4, -15.1, -14.9], "PBE0-D3(BJ)": [-15.2, -14.9, -14.7, -14.6], "r²SCAN-D4": [-15.9, -15.5, -15.2, -15.0], "range": [3.5, 2.8, 2.3, 1.9]}, "ωB97M-V_log10_chance_per_collision": [-9.0, -8.1, -7.4, -7.0], "ωB97M-V_limited_at_300_°C_by": "a saddle", "ωB97M-V_tunnelling_factor_at_the_highest_saddle": [1.2, 1.1, 1.1, 1.1]}, "doubts": ["An open 5d shell has strong spin–orbit coupling, which is left out, and can move these energies by tens of kJ/mol."], "run_times": ["search over shapes, conformers and spins, with the learned potential OrbMol-v2, 4 runs (2 to 6 atoms): 7 to 15 s each on 4 vCPUs (AMD EPYC, Intel Xeon).", "ωB97X-D3(BJ) relaxations and vibrations, and single points in four functionals, in PySCF, 2 runs (6 atoms): 8,389 to 33,862 s each on 16 vCPUs (AMD EPYC).", "ωB97X-D3(BJ) relaxations and vibrations, and single points in four functionals, in PySCF, 2 runs (2 atoms): 10 to 11 s each on 4 vCPUs (AMD EPYC).", "search for a reaction's path, with the learned potential OrbMol-v2, 2 runs (8 atoms): 162 to 277 s each on 16 vCPUs (AMD EPYC).", "ωB97X-D3(BJ) saddle search and vibrations, and single points in four functionals, in PySCF (8 atoms): 13,878 s on 16 vCPUs (AMD EPYC).", "CCSD(T) in a triple-zeta basis, and MP2 in that and a quadruple-zeta one, in PySCF, 2 runs (6 atoms): 22,507 to 23,373 s each on 32 vCPUs (AMD EPYC, Intel Xeon).", "CCSD(T) in a triple-zeta basis, and MP2 in that and a quadruple-zeta one, in PySCF, 2 runs (2 atoms): 5 to 6 s each on 4 vCPUs (AMD EPYC)."]}